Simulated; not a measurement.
{"property": "ideal tensile strength", "host": "ZrO2", "host_structure": "polar orthorhombic", "load": "tension along [1 0 0]", "series": ["Ideal strengths of polar orthorhombic ZrO2", "The ideal strength of polar orthorhombic crystals in tension along [1 0 0]"], "definition": "The crystal is stretched along [1 0 0], which is z, with its atoms and the other five stresses relaxed. The x axis is along [0 1 0]. The ideal strength is the first peak of the true stress against the engineering strain, along a path that keeps the cell's periodicity and the symmetry that the load leaves. It is an upper bound for a crystal with no defects, and real ones usually fail far below it.", "method": "r²SCAN, PBEsol and RPBE each relaxed the crystal and followed its own path, in VASP 6.6.1 (a patched build), in a cell of 12 atoms with 128 k-points and Gaussian smearing of 0.07 eV. All values are from plane waves to 600 eV and the PAW datasets Zr_sv_GW and O_GW_new. Stresses were corrected for the basis's Pulay stress. An optimiser of ours relaxed whatever the load's symmetry leaves free, until what was left should change the stress by about 1% or 0.02 GPa, though a point, even the peak, can be some 6% high where the crystal is about to give way. The highest point was then nudged, within that symmetry, and relaxed again more tightly. A fall of under 2% or 0.03 GPa isn't counted as a peak. The peak is the highest calculated point, so its strain can be off by half a step, and its stress can be about 2% low. HSE06 is a single point at r²SCAN's peak, on 27 k-points. Its stress is the slope of its energy along that path, with r²SCAN's change to the finer mesh added, so it only estimates its own peak. The runs had no spin. r²SCAN's path was tested near its highest stress, and further back if it was unstable there. The test took the phonons by finite displacements (Phonopy), at the 2 wavevectors of a supercell of 24 atoms with 27 k-points, and long waves in every direction from the elastic constants under that stress. It misses instabilities at other wavevectors, and any that has healed by that strain. Wavevectors are in the conventional cell's reciprocal vectors. Gaps are those on the k-mesh. There is no spin–orbit coupling, zero-point motion or temperature.", "known_errors": "On the cases calculated so far, the main method missed its check against published measurements, most of them taken from abstracts or at second hand: the limit in tension should be at least the strength of the best whiskers, nanowires and sheets, and was 2.4 times that at the median of 31 axes. But it was over 10% below in 5, mostly fcc metals along [1 1 0], whose measurements are themselves doubtful. Over all, the order was right in 84% of the pairs whose measurements differ by over 30%. In a sample of cases, a finer k-mesh with less smearing moved most peaks by under 1%, but several metals' by up to 7%. Where a curve pauses, the mesh can also decide whether that pause counts as the first peak, and so change the value severalfold. Single points in a second code, our DFT code, on the same structures gave most peak stresses within 2%, and all over 1 GPa within 6%. Where PBEsol's peak was estimated in the same way as HSE06's, as a test, it missed that functional's own by 1% at the median, but by over 10% in a few cases.", "doubts": ["Some of these results are doubtful; see the notes after them."], "peak_stress_GPa": {"r2SCAN": 9.79, "PBEsol": 12.2, "RPBE": 2.28, "HSE06": 8.58}, "agreement": "The methods span 9.92 GPa, or 121% of their mean size.", "strain_at_the_peak_percent": {"r2SCAN": 5.0, "PBEsol": 5.6, "RPBE": 2.1}, "how_the_path_ends": {"r2SCAN and PBEsol": "The stress passes through a smooth peak.", "RPBE": "The stress falls steeply or the crystal gives way between the peak and a strain of 2.5%."}, "earlier_instability": "In r²SCAN no tested phonon or long wave is clearly unstable at a strain of 4.4%, where the stress is 97% of its highest.", "peak_stress_over_modulus_under_this_load_r2SCAN": 0.033, "unstrained_crystal": {"space_group": "Pca2_1 (29)", "conventional_cell_to_which_the_indices_refer": {"r2SCAN": {"a_ang": 5.286, "b_ang": 5.073, "c_ang": 5.098}, "PBEsol": {"a_ang": 5.258, "b_ang": 5.052, "c_ang": 5.072}, "RPBE": {"a_ang": 5.388, "b_ang": 5.129, "c_ang": 5.166}}, "modulus_under_this_load_from_the_elastic_constants_r2SCAN_GPa": 299, "the_same_from_a_parabola_through_the_path's_first_three_points_r2SCAN_GPa": 300, "structure_r2SCAN": {"cell_ang": [[0.0, 0.0, 5.286], [5.073, 0.0, 0.0], [0.0, 5.098, 0.0]], "atoms_ang": ["Zr 1.352 1.270 0.162", "Zr 3.721 3.819 5.124", "Zr 3.721 1.270 2.805", "Zr 1.352 3.819 2.481", "O 0.344 0.549 1.934", "O 4.728 3.098 3.352", "O 4.728 0.549 4.577", "O 0.344 3.098 0.709", "O 2.721 0.001 1.214", "O 2.352 2.551 4.072", "O 2.352 0.001 3.857", "O 2.721 2.551 1.429"]}}, "path_r2SCAN": {"columns": ["strain_percent", "stress_GPa", "energy_meV_per_atom", "volume_change_percent", "strain_along_x_percent", "strain_along_y_percent", "the_Zr–O_bond_that_stretches_most_ang", "gap_eV"], "rows": ["0.0 | -0.01 | 0.0 | 0.0 | 0.0 | 0.0 | 2.267 | 4.39", "1.0 | 2.85 | 1.0 | 0.5 | -0.3 | -0.2 | 2.292 | 4.38", "2.5 | 6.56 | 6.0 | 1.5 | -0.7 | -0.4 | 2.34 | 4.36", "3.8 | 8.88 | 12.8 | 2.4 | -0.9 | -0.4 | 2.395 | 4.38", "4.4 | 9.52 | 16.9 | 2.9 | -1.0 | -0.4 | 2.434 | 4.42", "5.0 | 9.79 | 21.1 | 3.6 | -1.0 | -0.4 | 2.483 | 4.47", "5.3 | 9.61 | 23.3 | 4.0 | -1.0 | -0.3 | 2.516 | 4.52", "5.6 | 9.25 | 25.4 | 4.4 | -1.0 | -0.2 | 2.555 | 4.58", "6.2 | -1.59 | 25.2 | 7.8 | -0.7 | 2.2 | 3.108 | 4.98", "7.5 | -0.56 | 24.1 | 8.8 | -1.2 | 2.4 | 3.178 | 4.95"]}, "tests_of_stability_r2SCAN": {"columns": ["strain_percent", "lowest_phonon", "stiffness_of_the_softest_long_wave_GPa"], "rows": ["4.4 | 3.59 THz at Γ | 41.0"]}, "path_PBEsol_strain_percent_and_stress_GPa": "0.0 0.0; 1.0 2.9; 2.5 6.85; 3.8 9.62; 4.4 10.7; 5.0 11.6; 5.6 12.2; 6.2 11.9; 6.6 11.5; 6.9 10.1; 7.5 -0.12", "path_RPBE_strain_percent_and_stress_GPa": "0.0 0.0; 1.0 1.58; 1.38 1.98; 1.75 2.24; 2.1 2.28; 2.5 1.82", "at_the_highest_stress_r2SCAN": {"space_group": "Pca2_1 (29)", "stresses_xx_yy_zz_yz_xz_xy_GPa_tension_positive": [-0.01, -0.01, 9.79, 0.0, 0.0, 0.0], "bonds_in_the_cell_with_their_lengths_unstrained_and_here_ang": ["4 Zr–O: 2.27 to 2.48", "4 Zr–O: 2.16 to 2.24", "4 Zr–O: 2.26 to 2.29", "4 O–O: 2.56 to 2.58", "4 Zr–O: 2.04 to 2.03", "4 Zr–O: 2.13 to 2.10", "4 Zr–O: 2.16 to 2.12", "4 Zr–O: 2.14 to 2.10"], "structure": {"cell_ang": [[0.0, 0.0, 5.55], [5.022, 0.0, 0.0], [0.0, 5.08, 0.0]], "atoms_ang": ["Zr 1.324 1.308 0.193", "Zr 3.697 3.847 5.358", "Zr 3.697 1.308 2.968", "Zr 1.324 3.847 2.582", "O 0.285 0.524 2.010", "O 4.737 3.064 3.540", "O 4.737 0.524 4.785", "O 0.285 3.064 0.765", "O 2.639 -0.018 1.154", "O 2.383 2.522 4.396", "O 2.383 -0.018 3.929", "O 2.639 2.522 1.621"]}}, "gaps_there_on_HSE06's_mesh_eV": {"HSE06": 5.72, "r2SCAN": 4.6}, "notes_on_the_results": {"doubts": ["The functionals peak at very different strains, so they may not fail in the same way."]}, "run_times": ["r²SCAN relaxation of the crystal, in VASP (12 atoms): 306 s on 32 vCPUs (AMD EPYC).", "r²SCAN relaxations along the path, in VASP, 2 runs (12 atoms): 203 to 1,256 s each on 32 vCPUs (AMD EPYC).", "HSE06 single point at the peak, in VASP (12 atoms): 432 s on 32 vCPUs (Intel Xeon).", "r²SCAN single point at the peak, in VASP (12 atoms): 30 s on 32 vCPUs (AMD EPYC).", "r²SCAN phonons and stiffness of the unstrained crystal, in VASP (24 atoms): 2,565 s on 32 vCPUs (AMD EPYC).", "r²SCAN phonons and stiffness of the strained crystal, in VASP (24 atoms): 2,781 s on 32 vCPUs (Intel Xeon).", "PBEsol relaxation of the crystal, in VASP (12 atoms): 161 s on 32 vCPUs (AMD EPYC).", "PBEsol relaxations along the path, in VASP (12 atoms): 941 s on 32 vCPUs (AMD EPYC).", "RPBE relaxation of the crystal, in VASP (12 atoms): 221 s on 32 vCPUs (AMD EPYC).", "RPBE relaxations along the path, in VASP (12 atoms): 356 s on 32 vCPUs (Intel Xeon)."]}